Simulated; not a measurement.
{"formula": "Ga2P3O9F3", "space_group": "P6_3/m", "property": "infrared spectrum", "method": {"name": "r²SCAN, from the harmonic vibrations at Γ and the Born charges", "program": "dft", "known_error": "In our tests of r²SCAN on 200 measured infrared and Raman lines of 41 crystals, half of the frequencies were within 1.6% and nine in ten within 7%, soft ones worst, but no intensity was compared with a measurement."}, "notes": ["By symmetry, the optical modes are 10Ag + 7E1g + 10E2g, seen in Raman spectra alone; 6Au + 9E1u, seen in infrared spectra alone; and 7Bg + 10Bu + 7E2u, seen in neither.", "Only a few kinds of bond are examined in naming a mode's motion, so it may also stretch others.", "The lines are at their harmonic, transverse frequencies. Stability away from Γ wasn't calculated. Intensities are areas, averaged over directions and for a mole of the formula as it's written. A relative one has the largest as 100, and is null where symmetry forbids the line. Brackets give the direction of the field that is absorbed. Only the main shares of the kinetic energy are given.", "The remaining notes are on the crystal's structure and ground state.", "The gap in r²SCAN is typically 20 to 30% too narrow, by our tests."], "caution": "Some of these results are doubtful; see the notes after them.", "structure": {"cell": {"a": 8.246, "c": 7.247}, "sites": [["Ga", "4f", "1/3", "2/3", 0.0495], ["P", "6h", 0.3742, 0.0435, 0.25], ["O", "6h", 0.1381, 0.5226, 0.25], ["O", "12i", 0.1533, 0.7039, 0.5744], ["F", "6h", 0.0253, 0.1893, 0.25]], "relaxed_in": "r²SCAN", "starting_structure": "a guess, made by putting other elements into another crystal's structure, and relaxing or resizing it with learned potentials"}, "values": {"infrared_active_lines": 15, "strongest_line_cm-1": 1128, "its_intensity_km_per_mol": 2559, "total_intensity_km_per_mol": 10462, "highest_polar_longitudinal_frequency_cm-1": 1322, "lines": [{"frequency_cm-1": 69, "symmetry": "E2u", "relative_intensity": null, "raman_active": false, "kinetic_energy": "Ga 34%, F 33%, O 28%"}, {"frequency_cm-1": 79, "symmetry": "E1g", "relative_intensity": null, "raman_active": true, "kinetic_energy": "Ga 37%, O 37%, F 25%", "motion": "turns PO₃F groups"}, {"frequency_cm-1": 80, "symmetry": "Bg", "relative_intensity": null, "raman_active": false, "kinetic_energy": "O 47%, Ga 25%, F 23%", "motion": "turns PO₃F groups"}, {"frequency_cm-1": 113, "symmetry": "E2u", "relative_intensity": null, "raman_active": false, "kinetic_energy": "O 68%, P 21%", "motion": "shifts PO₃F groups"}, {"frequency_cm-1": 125, "symmetry": "E2g", "relative_intensity": null, "raman_active": true, "kinetic_energy": "Ga 34%, O 30%, F 24%"}, {"frequency_cm-1": 129, "symmetry": "E1g", "relative_intensity": null, "raman_active": true, "kinetic_energy": "O 61%, P 18%, F 17%", "motion": "shifts PO₃F groups"}, {"frequency_cm-1": 134, "symmetry": "Ag", "relative_intensity": null, "raman_active": true, "kinetic_energy": "F 57%, O 41%", "motion": "turns PO₃F groups"}, {"frequency_cm-1": 140, "symmetry": "Bu", "relative_intensity": null, "raman_active": false, "kinetic_energy": "F 48%, O 37%", "motion": "shifts PO₃F groups"}, {"frequency_cm-1": 160, "symmetry": "E2g", "relative_intensity": null, "raman_active": true, "kinetic_energy": "F 45%, O 33%, P 21%", "motion": "shifts PO₃F groups"}, {"frequency_cm-1": 166, "symmetry": "Bu", "relative_intensity": null, "raman_active": false, "kinetic_energy": "O 50%, F 29%"}, {"frequency_cm-1": 189, "symmetry": "Au (∥ c)", "relative_intensity": 5, "raman_active": false, "kinetic_energy": "O 53%, F 28%, Ga 19%", "motion": "turns PO₃F groups"}, {"frequency_cm-1": 190, "symmetry": "E1u (⊥ c)", "relative_intensity": 4, "raman_active": false, "kinetic_energy": "F 62%, O 24%", "motion": "turns PO₃F groups"}, {"frequency_cm-1": 196, "symmetry": "Ag", "relative_intensity": null, "raman_active": true, "kinetic_energy": "O 63%, P 27%", "motion": "shifts PO₃F groups"}, {"frequency_cm-1": 196, "symmetry": "Bg", "relative_intensity": null, "raman_active": false, "kinetic_energy": "Ga 64%, O 35%"}, {"frequency_cm-1": 209, "symmetry": "E1g", "relative_intensity": null, "raman_active": true, "kinetic_energy": "O 59%, Ga 20%", "motion": "turns PO₃F groups"}, {"frequency_cm-1": 209, "symmetry": "Ag", "relative_intensity": null, "raman_active": true, "kinetic_energy": "Ga 44%, O 25%, P 21%"}, {"frequency_cm-1": 212, "symmetry": "Au (∥ c)", "relative_intensity": 12, "raman_active": false, "kinetic_energy": "O 58%, Ga 26%", "motion": "turns PO₃F groups"}, {"frequency_cm-1": 222, "symmetry": "Bg", "relative_intensity": null, "raman_active": false, "kinetic_energy": "O 48%, F 42%", "motion": "turns PO₃F groups"}, {"frequency_cm-1": 224, "symmetry": "E2u", "relative_intensity": null, "raman_active": false, "kinetic_energy": "Ga 46%, F 43%"}, {"frequency_cm-1": 227, "symmetry": "E1u (⊥ c)", "relative_intensity": 10, "raman_active": false, "kinetic_energy": "O 59%, P 16%"}, {"frequency_cm-1": 237, "symmetry": "E2g", "relative_intensity": null, "raman_active": true, "kinetic_energy": "O 63%"}, {"frequency_cm-1": 245, "symmetry": "Au (∥ c)", "relative_intensity": 4, "raman_active": false, "kinetic_energy": "O 47%, F 37%"}, {"frequency_cm-1": 245, "symmetry": "Bg", "relative_intensity": null, "raman_active": false, "kinetic_energy": "O 57%, F 23%, P 19%", "motion": "shifts PO₃F groups"}, {"frequency_cm-1": 247, "symmetry": "E1g", "relative_intensity": null, "raman_active": true, "kinetic_energy": "F 35%, O 33%, Ga 30%"}, {"frequency_cm-1": 262, "symmetry": "Bu", "relative_intensity": null, "raman_active": false, "kinetic_energy": "O 52%, P 21%, Ga 16%", "motion": "shifts PO₃F groups"}, {"frequency_cm-1": 262, "symmetry": "E2u", "relative_intensity": null, "raman_active": false, "kinetic_energy": "O 85%", "motion": "turns PO₃F groups"}, {"frequency_cm-1": 292, "symmetry": "Ag", "relative_intensity": null, "raman_active": true, "kinetic_energy": "Ga 47%, F 25%, O 19%"}, {"frequency_cm-1": 301, "symmetry": "E2g", "relative_intensity": null, "raman_active": true, "kinetic_energy": "Ga 41%, F 26%, O 20%"}, {"frequency_cm-1": 304, "symmetry": "E1u (⊥ c)", "relative_intensity": 28, "raman_active": false, "kinetic_energy": "Ga 41%, O 24%, F 19%"}, {"frequency_cm-1": 328, "symmetry": "Bu", "relative_intensity": null, "raman_active": false, "kinetic_energy": "Ga 71%"}, {"frequency_cm-1": 405, "symmetry": "E1u (⊥ c)", "relative_intensity": 3, "raman_active": false, "kinetic_energy": "O 90%", "motion": "bends PO₃F groups"}, {"frequency_cm-1": 427, "symmetry": "Bu", "relative_intensity": null, "raman_active": false, "kinetic_energy": "O 72%, F 16%", "motion": "bends PO₃F groups"}, {"frequency_cm-1": 431, "symmetry": "E2u", "relative_intensity": null, "raman_active": false, "kinetic_energy": "O 88%", "motion": "bends PO₃F groups"}, {"frequency_cm-1": 432, "symmetry": "Ag", "relative_intensity": null, "raman_active": true, "kinetic_energy": "O 79%", "motion": "bends PO₃F groups"}, {"frequency_cm-1": 442, "symmetry": "E2g", "relative_intensity": null, "raman_active": true, "kinetic_energy": "O 84%", "motion": "bends PO₃F groups"}, {"frequency_cm-1": 456, "symmetry": "Au (∥ c)", "relative_intensity": 10, "raman_active": false, "kinetic_energy": "O 84%", "motion": "bends PO₃F groups"}, {"frequency_cm-1": 467, "symmetry": "E1g", "relative_intensity": null, "raman_active": true, "kinetic_energy": "O 86%", "motion": "bends PO₃F groups"}, {"frequency_cm-1": 483, "symmetry": "Bg", "relative_intensity": null, "raman_active": false, "kinetic_energy": "O 87%", "motion": "bends PO₃F groups"}, {"frequency_cm-1": 502, "symmetry": "E2g", "relative_intensity": null, "raman_active": true, "kinetic_energy": "O 62%, F 18%, P 18%", "motion": "bends PO₃F groups"}, {"frequency_cm-1": 509, "symmetry": "E1u (⊥ c)", "relative_intensity": 21, "raman_active": false, "kinetic_energy": "O 66%, P 19%, F 15%", "motion": "bends PO₃F groups"}, {"frequency_cm-1": 521, "symmetry": "Bu", "relative_intensity": null, "raman_active": false, "kinetic_energy": "O 69%, P 16%", "motion": "bends PO₃F groups"}, {"frequency_cm-1": 524, "symmetry": "Ag", "relative_intensity": null, "raman_active": true, "kinetic_energy": "O 68%, F 16%, P 16%", "motion": "bends PO₃F groups"}, {"frequency_cm-1": 552, "symmetry": "E2g", "relative_intensity": null, "raman_active": true, "kinetic_energy": "O 56%, P 30%", "motion": "bends PO₃F groups"}, {"frequency_cm-1": 555, "symmetry": "Bu", "relative_intensity": null, "raman_active": false, "kinetic_energy": "O 47%, P 42%", "motion": "bends PO₃F groups"}, {"frequency_cm-1": 556, "symmetry": "E1u (⊥ c)", "relative_intensity": 2, "raman_active": false, "kinetic_energy": "O 52%, P 31%", "motion": "bends PO₃F groups"}, {"frequency_cm-1": 567, "symmetry": "Ag", "relative_intensity": null, "raman_active": true, "kinetic_energy": "O 46%, P 39%", "motion": "bends PO₃F groups"}, {"frequency_cm-1": 616, "symmetry": "Au (∥ c)", "relative_intensity": 17, "raman_active": false, "kinetic_energy": "O 60%, P 34%", "motion": "bends PO₃F groups"}, {"frequency_cm-1": 624, "symmetry": "E1g", "relative_intensity": null, "raman_active": true, "kinetic_energy": "O 63%, P 27%", "motion": "bends PO₃F groups"}, {"frequency_cm-1": 628, "symmetry": "E2u", "relative_intensity": null, "raman_active": false, "kinetic_energy": "O 60%, P 29%", "motion": "bends PO₃F groups"}, {"frequency_cm-1": 643, "symmetry": "Bg", "relative_intensity": null, "raman_active": false, "kinetic_energy": "O 67%, P 22%", "motion": "bends PO₃F groups"}, {"frequency_cm-1": 931, "symmetry": "E1u (⊥ c)", "relative_intensity": 22, "raman_active": false, "kinetic_energy": "F 57%, P 28%, O 15%", "motion": "stretches P–F"}, {"frequency_cm-1": 937, "symmetry": "E2g", "relative_intensity": null, "raman_active": true, "kinetic_energy": "F 57%, P 32%", "motion": "stretches P–F"}, {"frequency_cm-1": 955, "symmetry": "Bu", "relative_intensity": null, "raman_active": false, "kinetic_energy": "F 56%, P 27%, O 16%", "motion": "stretches P–F"}, {"frequency_cm-1": 963, "symmetry": "Ag", "relative_intensity": null, "raman_active": true, "kinetic_energy": "F 54%, P 25%, O 21%", "motion": "stretches P–F"}, {"frequency_cm-1": 983, "symmetry": "E2g", "relative_intensity": null, "raman_active": true, "kinetic_energy": "O 67%, P 32%", "motion": "stretches P–O"}, {"frequency_cm-1": 999, "symmetry": "E1u (⊥ c)", "relative_intensity": 73, "raman_active": false, "kinetic_energy": "O 65%, P 32%", "motion": "stretches P–O"}, {"frequency_cm-1": 1073, "symmetry": "Bu", "relative_intensity": null, "raman_active": false, "kinetic_energy": "O 77%, P 20%", "motion": "stretches P–O"}, {"frequency_cm-1": 1090, "symmetry": "Ag", "relative_intensity": null, "raman_active": true, "kinetic_energy": "O 67%, P 31%", "motion": "stretches P–O antisymmetrically"}, {"frequency_cm-1": 1118, "symmetry": "E2g", "relative_intensity": null, "raman_active": true, "kinetic_energy": "O 75%, P 24%", "motion": "stretches P–O"}, {"frequency_cm-1": 1128, "symmetry": "E1u (⊥ c)", "relative_intensity": 100, "raman_active": false, "kinetic_energy": "O 72%, P 27%", "motion": "stretches P–O"}, {"frequency_cm-1": 1148, "symmetry": "Ag", "relative_intensity": null, "raman_active": true, "kinetic_energy": "O 71%, P 26%", "motion": "stretches P–O"}, {"frequency_cm-1": 1167, "symmetry": "E1g", "relative_intensity": null, "raman_active": true, "kinetic_energy": "O 61%, P 39%", "motion": "stretches P–O antisymmetrically"}, {"frequency_cm-1": 1168, "symmetry": "E2u", "relative_intensity": null, "raman_active": false, "kinetic_energy": "O 61%, P 39%", "motion": "stretches P–O antisymmetrically"}, {"frequency_cm-1": 1222, "symmetry": "Au (∥ c)", "relative_intensity": 97, "raman_active": false, "kinetic_energy": "O 64%, P 36%", "motion": "stretches P–O antisymmetrically"}, {"frequency_cm-1": 1251, "symmetry": "Bu", "relative_intensity": null, "raman_active": false, "kinetic_energy": "O 66%, P 34%", "motion": "stretches P–O antisymmetrically"}, {"frequency_cm-1": 1259, "symmetry": "Bg", "relative_intensity": null, "raman_active": false, "kinetic_energy": "O 60%, P 40%", "motion": "stretches P–O antisymmetrically"}]}, "ground_state": {"method": "r²SCAN", "program": "dft", "energy_above_hull_meV_per_atom": 0, "magnetic_order": "none"}, "notes_on_the_results": {"notes": ["The second strongest line, at 1222 cm⁻¹, is 97% as strong as the strongest, so a small error could make them change places.", "The Born charges, as means over directions and each element's atoms, are 3.36 for Ga, 3.51 for P, −1.64 for O and −0.82 for F. A line's dipole needn't follow from the mean Born charges, since their principal values run from 2.73 to 4.22 for P, from −2.92 to −0.88 for O and from −1.30 to −0.53 for F."]}, "run_times": {"this_property": ["r²SCAN DFPT Γ-point phonons, permittivity and Born charges with their ground state (34 atoms, 36 k-points, further k-points of its own for the field's response): 2.0 min on 16 vCPUs (Intel Xeon)."]}}